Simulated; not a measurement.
{"property": "segregation of a dopant, solute or vacancy to a planar fault", "host": "SiC", "host_structure": "zinc-blende", "fault": "intrinsic stacking fault on (1 1 1)", "guest": "V on a site of Si, at a charge of +1", "series": ["Guests on sites of Si at the intrinsic stacking fault on (1 1 1) in zinc-blende SiC"], "definition": "A segregation energy is that of the cell with the guest at a site, less that with it at the reference, 12.9 Å from the fault's middle. A negative one means that the fault binds the guest. The cell has a uniform background of opposite charge, and no free carriers. The record is for this charge alone, which needn't be the stable one. The fault is polar: in r²SCAN an electron's potential energy steps by +0.244 eV across it, as the height rises towards the cation face. So a positive guest lies 0.244 eV higher anywhere below the fault, until free carriers screen the step. Its energies are shifted to count from the crystal on the other side, with the repeated cell's own field taken out. Every method takes r²SCAN's step, so they agree more than they otherwise would. ", "method": "r²SCAN in VASP 6.6.1, with plane waves and PAW, in a fixed periodic cell of 264 sites, in which the faults lie 28 Å apart and the guest 10.7 Å from its images. The learned potential PET-MAD, which knows no charge, relaxed 24 starts, with the guest or its neighbours pushed off each site. r²SCAN relaxed every atom, from each ideal site, shaken and without symmetry. It took the PAW files C, Si and V_sv, and our own optimiser moved the atoms. Any Bader charges are critic2's, on VASP's grid, and any moments are within the PAW spheres. The plane waves had a cutoff of 500 eV, with Gaussian smearing of 0.01 eV, and energies are taken to zero width. The k-mesh was 2×2×1, shifted off Γ. Each final structure was run with and without spin, unless it had closed shells and a gap of over 0.4 eV, and the lower state kept. HSE06 and PBEsol repeated the main sites as single points on r²SCAN's structures, at 500 and 500 eV. The structures were scaled by 1.001 for PBEsol, which brings the pure host to that functional's own volume. HSE06 began from r²SCAN's spin, at the one k-point (¼, ¼, ¼) and with a coarser grid for the orbitals, and its energies add r²SCAN's change from those to its own mesh and grid. There is no spin–orbit coupling, and no vibration or temperature. Neighbours are listed out to 2.30 Å, or to 1.22 times the nearest one's distance if that is more. The clean fault's and the perfect crystal's values are from smaller cells, with their own meshes and cutoffs. VASP's warning BRMIX is harmless where it comes from starting a charged cell with neutral atoms' densities.", "known_errors": "No segregation energy has been checked against a measurement. Wider or longer cells moved ten guests' energies by 0.003 eV (3%) on average, and at most by 0.019. A search with about three times the starts, and harder shakes, changed one of 32 cases drawn at random by over 0.01 eV: an interstitial H, by 0.08. None of those guests had a lone pair. Any checks and tests that are quoted were made in another program, our DFT code, on like cells. On 33 cases in semiconductors, the two programs' segregation energies differed on average by 0.005 eV (2%) in r²SCAN and 0.004 (2%) in HSE06, and at most by 0.04 of 1.5 eV.", "segregation_energy_on_the_site_nearest_the_fault's_middle_eV": {"r2SCAN": 0.131, "HSE06": 0.136, "PBEsol": 0.158}, "agreement": "The methods agree on the sign. They span 0.027, or 19% of their mean size.", "lowest_site_near_the_fault": {"height_ang": 2.83, "segregation_energy_eV": {"r2SCAN": 0.031, "HSE06": 0.037, "PBEsol": 0.056}}, "sites": [{"height_ang": 0.32, "segregation_energy_eV": {"r2SCAN": 0.131, "HSE06": 0.136, "PBEsol": 0.158}, "r2SCAN": {"without_the_guest": {"stacking": "hexagonal", "neighbours_ang": "3 C at 1.886, 1 C at 1.891"}, "neighbours_ang": "1 C at 1.916, 3 C at 1.928", "move_off_the_site_ang": 0.03, "bader_charge_e": 1.7, "gap_on_a_mesh_that_misses_the_band_edges_eV": 1.25}}, {"height_ang": -2.21, "segregation_energy_eV": {"r2SCAN": 0.218, "HSE06": 0.216, "PBEsol": 0.221}, "r2SCAN": {"without_the_guest": {"stacking": "hexagonal", "neighbours_ang": "4 C at 1.888"}, "neighbours_ang": "1 C at 1.907, 3 C at 1.925", "move_off_the_site_ang": 0.01, "bader_charge_e": 1.7, "gap_on_a_mesh_that_misses_the_band_edges_eV": 1.18}}, {"height_ang": 2.83, "segregation_energy_eV": {"r2SCAN": 0.031, "HSE06": 0.037, "PBEsol": 0.056}, "r2SCAN": {"without_the_guest": {"stacking": "cubic", "neighbours_ang": "4 C at 1.885"}, "neighbours_ang": "3 C at 1.924, 1 C at 1.930", "move_off_the_site_ang": 0.04, "bader_charge_e": 1.7, "gap_on_a_mesh_that_misses_the_band_edges_eV": 1.33}}, {"height_ang": -4.73, "segregation_energy_eV": {"r2SCAN": 0.25}, "r2SCAN": {"without_the_guest": {"stacking": "cubic", "neighbours_ang": "4 C at 1.885"}, "neighbours_ang": "4 C at 1.921", "move_off_the_site_ang": 0.0, "bader_charge_e": 1.7, "gap_on_a_mesh_that_misses_the_band_edges_eV": 1.15}}, {"height_ang": -12.27, "segregation_energy_eV": {"r2SCAN": 0.244}, "r2SCAN": {"without_the_guest": {"stacking": "cubic", "neighbours_ang": "4 C at 1.885"}, "neighbours_ang": "4 C at 1.921", "move_off_the_site_ang": 0.0, "bader_charge_e": 1.7, "gap_on_a_mesh_that_misses_the_band_edges_eV": 1.16}}, {"height_ang": 12.89, "role": "the reference", "stands_at_eV": 0.0, "r2SCAN": {"without_the_guest": {"stacking": "cubic", "neighbours_ang": "4 C at 1.885"}, "neighbours_ang": "4 C at 1.921", "move_off_the_site_ang": 0.0, "bader_charge_e": 1.7, "gap_on_a_mesh_that_misses_the_band_edges_eV": 1.2}}], "clean_fault_r2SCAN": {"energy_mJ_per_m2": 17.3, "expansion_along_the_normal_ang": 0.017, "volume_for_each_site_ang3": 10.32}, "perfect_crystal_r2SCAN": {"space_group": "F-43m (216)", "unstrained_cell_to_which_the_indices_refer": {"a_ang": 4.354, "b_ang": 4.354, "c_ang": 4.354, "alpha": 90.0, "beta": 90.0, "gamma": 90.0}, "bulk_modulus_at_fixed_shape_and_sites_GPa": 228, "unstrained_gap_on_its_own_denser_mesh_eV": 1.73}, "structures_r2SCAN": {"about": "The atoms are those nearest the guest, in Å from it, with z along the fault's normal.", "cell_ang": [[9.236, -5.333, 0.0], [0.0, 10.665, 0.0], [0.0, 0.0, 27.668]], "at_a_height_of_0.32_ang": ["V 0.000 0.000 0.000", "C 0.000 -0.001 1.916", "C -1.584 -0.915 -0.610", "C 0.000 1.829 -0.610", "C 1.584 -0.915 -0.610", "Si -1.549 -0.894 -2.514", "Si -0.001 1.788 -2.514", "Si 1.548 -0.894 -2.514", "Si 1.563 2.681 0.045", "Si 3.104 0.013 0.045", "Si -1.541 -2.695 0.045", "Si 1.541 -2.695 0.045", "Si -3.104 0.013 0.045", "Si -1.563 2.681 0.045", "C 0.000 0.000 -3.113", "Si -1.565 -0.904 2.553", "Si 0.000 1.807 2.553", "Si 1.565 -0.904 2.553"], "at_the_reference": ["V 0.000 0.000 0.000", "C 0.000 0.000 1.921", "C 1.568 0.906 -0.639", "C 0.000 -1.811 -0.639", "C -1.569 0.905 -0.639", "Si 1.536 2.693 0.013", "Si 3.100 -0.016 0.013", "Si -1.564 -2.677 0.013", "Si 1.563 -2.677 0.013", "Si -3.100 -0.016 0.013", "Si -1.537 2.692 0.012", "Si 1.538 0.888 -2.548", "Si -1.563 -0.903 2.528", "Si 1.563 -0.903 2.528", "Si 0.000 -1.776 -2.548", "Si 0.000 1.804 2.528", "Si -1.538 0.888 -2.548"]}, "run_times": ["r²SCAN relaxation of the perfect crystal, in VASP (2 atoms): 102 s on 16 vCPUs (AMD EPYC).", "r²SCAN relaxation of a fault, with single points of it and of the perfect crystal, in VASP, 2 runs (22 to 40 atoms): 481 to 1,114 s each on 32 vCPUs (AMD EPYC).", "a search of a guest's sites and forms on the learned potential PET-MAD (264 atoms): 180 s on 16 vCPUs (AMD EPYC).", "r²SCAN runs of the wide cell without a guest, in VASP, 2 runs (264 atoms): 978 to 3,918 s each on 32 vCPUs (AMD EPYC, Intel Xeon).", "r²SCAN relaxation and single point of a guest at one site, in VASP, 6 runs (264 atoms): 3,019 to 5,654 s each on 32 vCPUs (AMD EPYC, Intel Xeon).", "HSE06 single points on r²SCAN's structures, in VASP, 4 runs (264 atoms): 2,191 to 2,682 s each on 32 vCPUs (AMD EPYC, Intel Xeon).", "PBEsol search for the perfect crystal's volume, in VASP (2 atoms): 15 s on 16 vCPUs (AMD EPYC).", "PBEsol single points on r²SCAN's structures, in VASP, 4 runs (264 atoms): 490 to 669 s each on 32 vCPUs (AMD EPYC, Intel Xeon)."]}